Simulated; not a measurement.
{"property": "binding of a point defect to a dislocation", "host": "Ta", "host_structure": "bcc", "dislocation": "1/2⟨111⟩ screw dislocation", "burgers_vector": "1/2⟨111⟩, 2.84 Å long", "line": "⟨111⟩", "defect": "Bi in place of Ta", "series": ["Substitutes for Ta, and its vacancy, at the 1/2⟨111⟩ screw dislocation in Ta, by defect", "Bi in place of Ta at the dislocations of Ta, by dislocation", "Substitutional Bi at the 1/2⟨111⟩ screw dislocation in bcc elements, by host"], "definition": "The defect's energy in the perfect crystal less that at its best place found at the core, each over the same cell without it, so that a positive value means attraction. The defect is defined by the atoms added and removed, and may take any shape.", "cell": "A periodic cell of 405 atoms, 8.5 Å long along the line, has two straight dislocations of opposite sign. Each lies 20 Å from the nearest other, and the cell was strained to cancel its mean normal stresses across the line, which leaves shear stresses of up to 0.2 GPa. One dislocation takes the defect.", "method": "Plane-wave PAW DFT in our DFT code, at 0 K, with no vibrations or spin–orbit coupling. Every run has a cutoff of 330 eV (the middle of its fade, and below the program's default for many elements), with our DFT code's larger frozen core for Ta, and Gaussian smearing of 0.25 eV. PBEsol relaxed the structures, at its own lattice. The values in r²SCAN and RPBE are single points on those, scaled to each one's own volume. Each supercell's energy follows our DFT code's search for lower electronic states, magnetic ones included. The reference is a perfect supercell of 216 atoms with the same length along the line. Forces are under 0.02 eV/Å, with the atoms over 11 Å across the line from the defect held, on a 1×1×2 k-mesh that is shifted by a quarter step. Half-shifted meshes of 2×2×7 and 3×3×7 in the two cells, run from the same moments with no new search, change PBEsol's binding by -0.04 eV, which is added to each method's value. They also decide between places within 0.08 eV.", "search": "At the core the learned potential PET-MAD made 29 relaxations, from unlike sites and from random leaps. DFT relaxed 5 structures: the lowest of those and some sites picked for their strain or bonding. The perfect crystal was searched likewise, with 1 in DFT.", "known_errors": "This kind of calculation narrowly missed its check against measurements. r²SCAN gave 9 of 13 bindings within a factor of 1.5 (median error 18%), while H in Al, N in Fe, O in Ta and Ag in Al were 36 to 70% too weak. Differences between like cases had 13 of 16 signs right, but a median error of 53%, where 50% was allowed. That covers only the hosts Al, Fe, Ni, Cu, Ag, Ta and W. In a test with embedded-atom potentials, this cell bound a vacancy 1% more strongly in W and 7% more strongly in Fe than a cell over twice as wide. In 5 DFT repeats, a line at least half as long again changed the binding by 0.015 eV (3%) on average. In 11 random cases, a search twice as wide and from another seed changed none by over 0.03 eV (3%). On nine bindings in Al, Cu, Mo and W, eight of them in smaller cells, r²SCAN in VASP differed by 0.012 eV (2%) on average, and by at most 0.035 eV (9%). On 27 in Al, Nb and Ta it differed by 0.029 eV (4%) on average, and most for Fe, whose moments differed too: by 0.12 eV (14%) in Ta, and by 0.23 eV in Nb, where our DFT code found no binding. In 58 tests of r²SCAN, PBEsol and RPBE on small cells, these settings gave forces within 0.5% of those at 600 eV with the default cores.", "doubts": ["Some of these results are doubtful; see the notes after them."], "binding_energy_eV": {"PBEsol": 0.1, "r²SCAN": 0.1, "RPBE": 0.12}, "agreement": "All find attraction. They span 0.02 eV, or 19% of their mean size.", "by_place": {"about": "PBEsol's binding at each unlike place that it relaxed, on the relaxations' mesh, plus the finer meshes' change of the best place's binding. So the other rows can be 0.1 eV off.", "columns": ["x from the core's middle (Å)", "y", "the clean site's volume (% over the crystal's)", "nearest atoms", "binding (eV)"], "rows": [[2.6, 1.5, 0.6, "12 Ta at 2.86–3.30 Å", 0.1], [-0.4, 1.5, 2.5, "12 Ta at 2.85–3.32 Å", 0.01], [-1.6, -1.0, 2.4, "12 Ta at 2.86–3.43 Å", -0.04], [-9.6, -10.2, 0.1, "14 Ta at 2.90–3.33 Å", -0.05, "between the dislocations"], [-1.6, -5.6, -0.3, "14 Ta at 2.89–3.52 Å", -0.19]]}, "structures_in_PBEsol": {"about": "Of the main states. Atoms are given in Å from the guest, with z along the line, and at the core y normal to {110}. The crystal's nearest neighbours are 2.84 Å apart. A Löwdin charge depends on its basis, and suits only a comparison of the two places.", "clean_core": {"atoms_unlike_the_crystal's_by_common_neighbour_analysis_in_2.84_ang_of_line": {"other": 3}}, "at_the_core": {"ang_from_the_core's_middle": 3.0, "clean_site's_Voronoi_volume_percent_over_the_crystal's": 0.6, "nearest_atoms": "12 Ta at 2.86–3.30 Å", "ang_off_its_site": 0.09, "host_atoms_that_moved_over_0.3_bonds": 0, "Lowdin_charge_e": 0.01, "moment_added_to_the_cell_muB": 0.0, "atoms": ["Bi 0.00 0.00 0.00", "Ta 1.32 2.38 -0.88", "Ta 2.72 -0.06 0.89", "Ta -0.13 -0.03 2.88", "Ta -0.10 -0.09 -2.88", "Ta -1.50 -2.46 0.36", "Ta -2.89 -0.06 -0.33", "Ta 1.20 -2.45 -1.36", "Ta -1.52 2.27 1.37", "Ta 1.20 -2.39 1.54", "Ta -1.46 2.24 -1.54", "Ta 2.60 -0.07 -2.01", "Ta 1.24 2.29 2.02", "Ta -1.54 -2.51 -2.52", "Ta -2.94 -0.07 2.55"]}, "in_the_perfect_crystal": {"nearest_atoms": "14 Ta at 2.90–3.31 Å", "ang_off_its_site": 0.0, "host_atoms_that_moved_over_0.3_bonds": 0, "Lowdin_charge_e": 0.0, "moment_added_to_the_cell_muB": 0.0, "atoms": ["Bi 0.00 0.00 0.00", "Ta 0.00 0.00 -2.90", "Ta 0.00 0.00 2.90", "Ta -1.39 2.41 0.99", "Ta 1.39 -2.41 -0.99", "Ta -2.78 0.00 -0.98", "Ta 2.78 0.00 0.98", "Ta -1.40 -2.41 0.99", "Ta 1.40 2.41 -0.99", "Ta -1.35 -2.34 -1.90", "Ta 1.35 2.34 1.90", "Ta -1.35 2.34 -1.90", "Ta 1.35 -2.34 1.90", "Ta 2.71 0.00 -1.91", "Ta -2.71 0.00 1.91"]}}, "notes_on_the_results": {"doubts": ["The other methods borrow the main one's correction for the k-mesh. For this guest their difference from it changes between perfect supercells, so their bindings may be a tenth or more off."]}, "run_times": ["PBEsol relaxation of the host alone in the dipole's cell, with a search for lower electronic states, in our DFT code (405 atoms): 93 s on one H100.", "a search of a defect's sites and shapes, with the learned potential PET-MAD, 2 runs (216 to 405 atoms): 86 to 96 s each on 16 vCPUs (AMD EPYC).", "PBEsol relaxation of the defect in the dipole's cell, with a search for lower electronic states, in our DFT code, 5 runs (405 atoms): 76 to 92 s each on one H100.", "PBEsol single point of the host alone in the dipole's cell, on a finer mesh, in our DFT code (405 atoms): 29 s on one H200.", "PBEsol single point of the defect in the dipole's cell, on a finer mesh, in our DFT code (405 atoms): 28 s on one H100.", "r²SCAN single point of the defect in the dipole's cell, with a search for lower electronic states, in our DFT code (405 atoms): 124 s on one H100.", "r²SCAN single point of the host alone in the dipole's cell, with a search for lower electronic states, in our DFT code (405 atoms): 117 s on one H200.", "RPBE single point of the defect in the dipole's cell, with a search for lower electronic states, in our DFT code (405 atoms): 65 s on one H100.", "RPBE single point of the host alone in the dipole's cell, with a search for lower electronic states, in our DFT code (405 atoms): 63 s on one H200.", "PBEsol relaxation of the host alone in the perfect supercell, with a search for lower electronic states, in our DFT code (216 atoms): 680 s on 16 vCPUs (AMD EPYC).", "PBEsol relaxation of the defect in the perfect supercell, with a search for lower electronic states, in our DFT code (216 atoms): 28 s on one H100.", "PBEsol single point of the host alone in the perfect supercell, on a finer mesh, in our DFT code (216 atoms): 20 s on one H200.", "PBEsol single point of the defect in the perfect supercell, on a finer mesh, in our DFT code (216 atoms): 20 s on one H100.", "r²SCAN single point of the defect in the perfect supercell, with a search for lower electronic states, in our DFT code (216 atoms): 42 s on one H100.", "r²SCAN single point of the host alone in the perfect supercell, with a search for lower electronic states, in our DFT code (216 atoms): 1,587 s on 16 vCPUs (AMD EPYC).", "RPBE single point of the defect in the perfect supercell, with a search for lower electronic states, in our DFT code (216 atoms): 42 s on one H100.", "RPBE single point of the host alone in the perfect supercell, with a search for lower electronic states, in our DFT code (216 atoms): 688 s on 16 vCPUs (AMD EPYC)."]}